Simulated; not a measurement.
{"formula": "Nb3O8", "space_group": "Pmma", "property": "Bader charges", "method": {"name": "r²SCAN, with Bader's analysis of the density", "program": "our DFT code", "known_error": "In our tests on over 100 crystals, our DFT code's and VASP's mean charges of an element differed by 0.01 e in the median, and by about 0.3 e at most, in perchlorates, where our DFT code's match a calculation with all the electrons."}, "notes": ["Sites are numbered by element in the order of the structure's list, and are given only where an element's atoms differ by 0.05 e or more.", "A Bader charge is not an oxidation state: in a salt it's usually smaller, and in an alloy it also counts how the atoms share the space.", "Our own script averages the atoms' charges, and gives any maximum of the density on a bond between two like atoms of a non-metal or metalloid to those atoms.", "Electrons between the atoms, as in an electride, count as an atom's unless the density has a maximum there.", "The remaining notes are on the crystal's structure and ground state.", "r²SCAN can give a metal moments that are too large, or that the real one lacks, and can choose the wrong order."], "caution": "The crystal's structure or ground state is in some doubt; see the notes after the results.", "values": {"mean_charges_e": {"Nb": 2.93, "O": -1.1}, "charges_of_unlike_sites_e": {"Nb1": 2.94, "Nb2": 2.89, "Nb3": 2.94, "Nb4": 2.94, "O1": -1.11, "O2": -1.18, "O3": -1.06, "O4": -1.08, "O5": -1.09, "O6": -1.13, "O7": -1.1, "O8": -1.14, "O9": -1.06, "O10": -1.06}, "mean_basin_volumes_Å3": {"Nb": 9.1, "O": 14.9}}, "structure": {"cell": {"a": 16.884, "b": 3.88, "c": 9.056}, "sites": [["Nb", "2e", 0.25, 0, 0.06], ["Nb", "2e", 0.25, 0, 0.6887], ["Nb", "4i", 0.059, 0, 0.8173], ["Nb", "4i", 0.1292, 0, 0.4008], ["O", "2a", 0, 0, 0], ["O", "2e", 0.25, 0, 0.4614], ["O", "2f", 0.25, 0.5, 0.0425], ["O", "2f", 0.25, 0.5, 0.6976], ["O", "4i", 0.0217, 0, 0.3299], ["O", "4i", 0.1326, 0, 0.6233], ["O", "4i", 0.1681, 0, 0.2018], ["O", "4i", 0.1749, 0, 0.8787], ["O", "4j", 0.066, 0.5, 0.8206], ["O", "4j", 0.1257, 0.5, 0.4169]], "relaxed_in": "r²SCAN", "starting_structure": "a guess, made by putting other elements into another crystal's structure, and relaxing or resizing it with learned potentials"}, "ground_state": {"method": "r²SCAN", "program": "our DFT code", "energy_above_hull_meV_per_atom": 113, "magnetic_order": "ferromagnetic", "kind_of_order_is_decided_in_this_method": false}, "notes_on_the_results": {"notes": ["The remaining notes are on the crystal's structure and ground state.", "The magnetic order is undecided, since the lowest states are too close to rank with confidence.", "The ground state's Fermi level lies about 0.5 eV below a gap of about 1.9 eV, with 4 holes between them for every 44 atoms. The crystal's carriers and moments are those of holes in its anions' p bands. A functional without exact exchange spreads such holes too far, and so can a hybrid on the same symmetric structure. A real crystal would probably trap them, on single anions or in bonds between two, and not be a magnetic metal."]}, "run_times": {"this_property": ["Our DFT code, r²SCAN single point with Bader charges (44 atoms, 144 k-points, spin-polarised): 2.1 min on 16 vCPUs (AMD EPYC)."]}}